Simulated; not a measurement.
{"property": "local vibrational modes of a defect", "host": "silicon", "formula": "Si", "defect": "Se on a site of Si paired with an interstitial O", "symbol": "Se_Si–O_i", "charge": "+2", "space_group_of_the_host": "Fd-3m", "series": ["Local modes of an interstitial O paired with another defect, in silicon", "Local modes of Se_Si–O_i in silicon, by charge", "Local modes of Se_Si–O_i(+2) across hosts"], "method": "Every value is calculated by DFT, and not measured, in the plane-wave PAW program VASP 6.6.1, and is in the meta-GGA r²SCAN unless it's under another method's name. The cell has 216 sites, on the lattice of r²SCAN in our DFT code, with one mean-value k-point, a cutoff of 500 eV and the PAW files O_GW_new, Se_GW and Si. Its charge has a uniform background, and its forces no correction for that. Each run began with a rough one in PBEsol, from neutral atoms, whose mismatch in charge can set off a BRMIX warning there. The form and spin that it starts from were the lowest at this charge in HSE06, in a search of many sites, shapes and spins in our DFT code, on an earlier build, in which this charge is stable for some Fermi levels. That leaves out states whose carrier spreads into the host's bands. Such a search misses a lower form in about 4% of cases. r²SCAN relaxed that start, and moved the light atom (O#1) by ±0.02 Å along three axes. The other force constants began as the perfect supercell's in r²SCAN, with guessed springs for new bonds. Those that a local mode needs were then calculated, by further moves along it, until at least 95% of it lay along calculated moves. That analysis is by our own code. To compare methods, r²SCAN, the screened hybrid HSE06 and the GGAs PBEsol and RPBE were each set to relax the defect in a cell of 64 sites with one k-point, and to move it there along the highest of those modes, up to three (only the highest of a degenerate set), allowing for a small change in their shape. All keep that one lattice. Each method's own would change its values. There is no dispersion term, spin–orbit coupling, temperature or zero-point expansion of the lattice.", "lab_check": "For modes of heavier atoms, r²SCAN passed a check against 45 measured lines in semiconductors, with none in an oxide. It found no mode for one. Its harmonic values of the rest were 2.0% off on average and 9% at worst, and its changes between defects in one host were 8% off, with the right sign in 269 of the 270 that were over 3%. HSE06 was about 2% off, and PBEsol and RPBE 3 to 4% too low. Over both H and heavier atoms, 45 isotope shifts were 4.6% off. Most of the measured lines were read in abstracts, reviews and tables, and no mode in a gap of the host's bands was among them.", "known_error": "In four defects in silicon, a 2×2×2 k-mesh changed the local modes in this cell by at most 1.3%. But it changed the two of H beside Pt by 6% and 25%, and H beside Ag didn't converge on it, so a defect with a deep level and a soft bond can be much further off. Harder PAW files at 950 eV changed 115 defects' modes by 0.5% on average and 7% at most. Moving every atom changed three defects' by at most 0.2%. A mode near a band's edge can count as local in one cell and not in another, and one can be missed if it's weakly localised, above all in a gap, or if it lies mostly on a displaced neighbour. Under 1,000 cm⁻¹ HSE06's values, which come from its forces, are now and then rough. ", "definitions": "A local mode here lies outside the perfect crystal's phonon bands (over 1% above their top, or in a gap and 2.5% clear of them), and has at least 30% of its kinetic energy on the light atoms and their neighbours. The defect's other atoms may have modes of their own, which are given apart, and only where they were calculated and lie over 2% above the bands. The point group is that of the atoms within about 3 Å of the defect, to 0.05 Å. Modes that it makes degenerate are given as one, at their mean, since the cell's shape and its k-points can split them, and can lower the point group too. Wavenumbers are harmonic unless they're called anharmonic, and are for each element's commonest isotope. Whether a mode shows in infrared absorption or Raman scattering isn't calculated. A light atom's force constants and own wavenumbers are with every other atom held, along its three principal axes, and aren't lines of a spectrum. Its quartiles are those of the wavenumbers among which its kinetic energy along that axis is shared once all atoms move. Inside the host's bands these are rough, since they rest mostly on the perfect crystal's force constants, and are no sharp lines. A small v is a vacancy.", "structure_in_r²SCAN": {"shape": "One Se lies on a 4-fold site of Si, with 4 Si at 2.43 to 2.54 Å and 1 O at 2.90 Å. One O lies between the sites, with 2 Si at 1.60 to 1.64 Å. Those two atoms are 2.90 Å apart. Of the host's other atoms, these have drawn apart: Si–Si from 2.36 to 3.16 Å.", "point_group": "Cs", "atoms_Å": {"O#1": "0.000 0.000 0.000", "Si#2": "0.699 -1.239 -0.723", "Si#3": "-1.055 0.717 1.029", "Se#4": "2.018 0.394 -2.046"}, "largest_force_left_eV/Å": 0.01}, "electrons_in_r²SCAN": {"net_spin_μB": 0, "least_gap_within_one_spin_at_the_k_point_eV": 0.75, "energies_of_other_net_spins_above_it_unrelaxed_with_64_sites_and_one_k_point_eV": {"2 μB": 0.99}}, "top_of_the_host's_phonon_bands_in_r²SCAN": "519 cm⁻¹, from the force constants of a perfect cell of 216 sites.", "local_modes": [{"r²SCAN_wavenumber_cm⁻¹": 1125, "degeneracy": 1, "lies": "117% above the host's phonon bands", "motion": "O#1 moves to and fro between Si#2 and Si#3, lengthening one distance as it shortens the other: an asymmetric stretch.", "shares_of_its_kinetic_energy": {"O#1": 0.79, "Si#2": 0.14, "Si#3": 0.07}, "moves_for_a_longest_of_1": {"O#1": "-0.54 0.64 0.55", "Si#2": "0.13 -0.25 -0.14", "Si#3": "0.14 -0.09 -0.14"}, "changes_of_bonds_with_those_moves": {"O#1–Si#2": 1.3, "O#1–Si#3": -1.19}, "direction_of_O#1's_move": "4° from a ⟨111⟩ direction", "isotopes_in_r²SCAN": [{"change": "¹⁸O in place of ¹⁶O at O#1", "wavenumber_cm⁻¹": 1074, "shift_cm⁻¹": -50.6}, {"change": "³⁰Si in place of ²⁸Si at Si#2", "wavenumber_cm⁻¹": 1119, "shift_cm⁻¹": -5.2}], "by_method_with_64_sites_and_one_k_point_cm⁻¹": {"r²SCAN": 1138, "HSE06": 1148, "PBEsol": 1086, "RPBE": 1086}, "methods'_range_as_%_of_their_mean": 5.5}, {"r²SCAN_wavenumber_cm⁻¹": 638, "degeneracy": 1, "lies": "23% above the host's phonon bands", "motion": "It's mostly a motion of other atoms, with under a tenth of its kinetic energy on O#1.", "shares_of_its_kinetic_energy": {"Si#3": 0.46, "Si#2": 0.43, "O#1": 0.08}, "moves_for_a_longest_of_1": {"O#1": "0.35 0.31 -0.31", "Si#2": "0.40 -0.78 -0.41", "Si#3": "-0.65 0.43 0.63"}, "changes_of_bonds_with_those_moves": {"O#1–Si#2": 0.92, "O#1–Si#3": 1.28}, "isotopes_in_r²SCAN": [{"change": "¹⁸O in place of ¹⁶O at O#1", "wavenumber_cm⁻¹": 635, "shift_cm⁻¹": -3.0}], "by_method_with_64_sites_and_one_k_point_cm⁻¹": {"r²SCAN": 648, "HSE06": 652, "PBEsol": 625, "RPBE": 622}, "methods'_range_as_%_of_their_mean": 4.7}], "light_atoms_in_r²SCAN": [{"atom": "O#1", "neighbours_Å": {"Si#2": 1.595, "Si#3": 1.639}, "angle_between_them_°": 155, "principal_axes": [{"axis": "-0.55 0.63 0.55", "force_constant_eV/Å²": 59.7, "own_wavenumber_cm⁻¹": 1008, "quartiles_cm⁻¹": [1120, 1120, 1120]}, {"axis": "-0.48 -0.78 0.41", "force_constant_eV/Å²": 3.77, "own_wavenumber_cm⁻¹": 253, "quartiles_cm⁻¹": [90, 180, 230]}, {"axis": "0.69 -0.04 0.73", "force_constant_eV/Å²": 1.35, "own_wavenumber_cm⁻¹": 152, "quartiles_cm⁻¹": [60, 60, 210]}]}], "bonds_by_method_with_64_sites_and_one_k_point_Å": {"mean from O#1 to Si#2 and Si#3": {"r²SCAN": 1.613, "HSE06": 1.61, "PBEsol": 1.629, "RPBE": 1.631}}, "host_crystal": {"primitive_cell_Å": ["0.0000 2.7221 -2.7221", "-2.7221 -2.7221 0.0000", "0.0000 2.7221 2.7221"], "supercell_matrices": {"216 sites": [[-3, -6, -3], [-3, 0, 3], [-3, 0, -3]], "64 sites": [[-2, -4, -2], [-2, 0, 2], [-2, 0, -2]]}}, "run_times": ["r²SCAN relaxation, force constants and local modes, in VASP, in the main cell (217 atoms): 2,744 s on 32 vCPUs (Intel Xeon).", "r²SCAN relaxation and displacements, in VASP, in the small cell (65 atoms): 245 s on 16 vCPUs (AMD EPYC).", "HSE06 relaxation and displacements, in VASP, in the small cell (65 atoms): 450 s on 16 vCPUs (AMD EPYC).", "PBEsol relaxation and displacements, in VASP, in the small cell (65 atoms): 162 s on 16 vCPUs (AMD EPYC).", "RPBE relaxation and displacements, in VASP, in the small cell (65 atoms): 243 s on 16 vCPUs (Intel Xeon).", "r²SCAN single point at another spin, in VASP, in the small cell (65 atoms): 78 s on 16 vCPUs (AMD EPYC)."]}